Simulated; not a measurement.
{"formula": "Y2Au3Al4Sn", "space_group": "P-4m2", "property": "plasma frequency and Fermi velocity", "method": {"name": "r²SCAN", "program": "The DFT code and BoltzTraP2 26.3.1", "known_error": "In our tests on 28 metals, its plasma frequencies missed the measured ones by 13% in the median and were mostly too high, most of all in the magnets Fe and FeSn, at 1.7 and 2.6 times the measured."}, "notes": ["BoltzTraP2 interpolated the bands from 252 irreducible k-points. The sums over the Fermi surface are at 300 K, without spin–orbit coupling. The plasma frequency is Drude's, unscreened. All electrons are taken to have one mean free path λ, which isn't calculated. Correlations that make electrons heavier are left out."], "values": {"plasma_frequency_eV": 4.83, "rms_fermi_velocity_1e5_m_per_s": 7.61, "resistivity_times_mean_free_path_1e-16_ohm_m2": 17.3, "lowest_plasma_frequency_eV": 3.2, "highest_plasma_frequency_eV": 5.47, "resistivity_times_mean_free_path_along_best_axis_1e-16_ohm_m2": 13.9, "resistivity_times_mean_free_path_along_worst_axis_1e-16_ohm_m2": 33.3}, "structure": {"cell": {"a": 4.283, "c": 10.959}, "sites": [["Y", "2g", 0, 0.5, 0.2573], ["Au", "1a", 0, 0, 0], ["Au", "2g", 0, 0.5, 0.6299], ["Al", "1c", 0.5, 0.5, 0.5], ["Al", "1d", 0, 0, 0.5], ["Al", "2g", 0, 0.5, 0.8502], ["Sn", "1b", 0.5, 0.5, 0]], "relaxed_in": "r²SCAN", "starting_structure": "a guess, made by putting other elements into a known structure and scaling its cell"}, "ground_state": {"method": "r²SCAN", "program": "dft", "energy_above_hull_meV_per_atom": 66, "magnetic_order": "none"}, "notes_on_the_results": {"notes": ["The plasma frequency is 5.47 eV in the ab plane and 3.20 along c, with a root mean square of 4.83. On their own k-mesh, these sums have 0.31 states per eV and atom at the Fermi level.", "The resistivity times λ is 13.9 × 10⁻¹⁶ Ω m² in the ab plane and 33.3 along c, with a harmonic mean of 17.3."]}, "run_times": {"this_property": ["r²SCAN single point with band energies (10 atoms, 256 k-points, bands at 50 k-points): 20 s on 4 vCPUs (AMD EPYC).", "r²SCAN single point with band energies, 4 runs (10 atoms, 256 k-points): from 11 s (bands at 105 k-points) to 24 s (bands at 320 k-points) on 16 vCPUs, summing to 57 s.", "BoltzTraP2, band interpolation and Boltzmann transport, 3 runs (10 atoms): from 4 s (4 bands, 50 irreducible k-points) to 7 s (5 bands, 252 irreducible k-points) on 4 vCPUs (AMD EPYC), summing to 17 s.", "Together these used 18 vCPU-minutes."]}}